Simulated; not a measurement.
{"material": "Pm-3m SrTiO₃(110) on C2/m MgV₂O₆(001)", "family": "junctions of semiconductors and insulators", "design": {"substrate": "MgV2O6", "film": "SrTiO3", "fit": 1}, "method": "One abrupt interface between two stoichiometric slabs in vacuum, at 0 K, with the film strained to the substrate. Indices are on the axes of each space group's standard setting. Each crystal was relaxed beforehand in r²SCAN+rVV10 in VASP. The learned potential PET-MAD ranked its faces and endings, and with D3 chose the arrangement, and but for magnetic metals and some other magnets set the film's thinning and inner displacements and each slab's far face, which DFT holds as they are. r²SCAN+rVV10 in our DFT code (PAW, 480 eV, dipole correction) relaxed up to 6 Å on each side of the interface, and the same atoms of each slab alone, for up to three pairs of endings. The values are those of the pair with the highest work of separation less the cost of its two cuts, which is the potential's less what the bare slabs gain in DFT. Band edges are those of the unstrained bulk crystals in HSE06, plus any spin–orbit shift from r²SCAN in VASP, lined up by the atoms' potentials in each slab's middle, and followed to the interface along any field there.", "check_against_measurements": {"summary": "The valence offsets were compared with published measurements on 103 pairs, whatever face was measured, and the conduction offsets on 40, many of them derived from measured gaps. They were 0.91 and 0.93 eV off (root mean square). Half of the valence offsets were within 0.38 eV, but 19 missed by over 1 eV, and the worst by 3.9 eV. Sorted afterwards, those with a face that is said to be made neutral by a partly filled plane, or with a warning of a field, did no better than predicting no change, and those with a gap of over 6 eV were about 1.2 eV off. The work and the dipole are unchecked. About a fifth of the library was added after this comparison: most of its magnets, ordered alloys and semimetals, every crystal of over 24 atoms, and those with Pr, Nd or a noble gas.", "properties": {"valence offset": {"bar": "missed, with a mean error in a change of 0.92 eV, against a bar of 0.35 and 1.76 for predicting no change", "least_change_taken_as_resolved": "0.95 eV"}, "conduction offset": {"bar": "missed, with a mean error in a change of 0.70 eV, against a bar of 0.35 and 1.42 for predicting no change", "least_change_taken_as_resolved": "0.95 eV"}}}, "known_limit": "Our DFT code often warns that a k-mesh, which is shifted off Γ, lacks the crystal's symmetry. For 107 bulk crystals with that warning, the HSE06 gaps were within 0.1 eV of VASP's. Its effect on the slabs is untested.", "warnings": ["Nothing tests how far the two crystals would react in time, or whether this interface could be grown. Other faces, endings or oxygen contents can give very different values."], "caution": "Some of these results are doubtful; see the notes after them.", "substrate": {"formula": "MgV2O6", "space_group": "C2/m", "lattice_lengths_A": [9.242, 3.469, 6.634], "face": "(001)", "cells_in_the_ending": 1, "outer_planes_before_relaxing": "O, V at 0.5 Å, O at 0.9 Å, O at 2.0 Å", "on_the_relaxed_bare_face": "each element's outermost atom lies at a depth of 0.0 Å for O, 0.6 Å for V and 2.8 Å for Mg", "hse06_gap_eV": 3.98, "r2scan_rvv10_gap_without_spin_orbit_coupling_eV": 2.85, "spin_orbit_coupling_included": false, "bare_ionisation_energy_eV": 8.03, "bare_electron_affinity_eV": 4.05}, "film": {"formula": "SrTiO3", "space_group": "Pm-3m", "lattice_lengths_A": [3.902, 3.902, 3.902], "face": "(110)", "cells_in_the_ending": 1, "outer_planes_before_relaxing": "O, SrTiO at 1.4 Å, O₂ at 2.8 Å (the cut goes through a plane of O₂, and leaves it partly filled, with O)", "on_the_relaxed_bare_face": "each element's outermost atom lies at a depth of 0.0 Å for O, 1.0 Å for Ti and 1.1 Å for Sr", "note": "The lattice lengths are the unstrained crystal's, and the bare levels the strained film's.", "hse06_gap_eV": 3.34, "r2scan_rvv10_gap_without_spin_orbit_coupling_eV": 2.27, "spin_orbit_coupling_included": true, "bare_ionisation_energy_eV": 7.23, "bare_electron_affinity_eV": 3.89}, "fit": "3 cells of SrTiO₃(110) on 4 of MgV₂O₆(001), with [1-11] along [010], in 64.1 Å² and 213 atoms; the film is strained by +2.6% and −3.3% in the plane and +0.4% along its normal", "values": {"valence_offset_eV": 0.38, "conduction_offset_eV": -0.26, "work_of_separation_J_per_m2": 1.25, "shortest_distance_across_A": 1.76, "interface_dipole_eV": -0.42, "alignment": "straddling (type I), with the lower conduction edge in SrTiO₃ and the higher valence edge in SrTiO₃"}, "standard_errors": {}, "definitions": {"valence_offset_eV": "The film's valence edge less the substrate's.", "conduction_offset_eV": "The film's conduction edge less the substrate's.", "work_of_separation_J_per_m2": "The energy to part the interface into two relaxed slabs, with the film still strained.", "shortest_distance_across_A": "The shortest distance between an atom of the substrate and one of the film.", "interface_dipole_eV": "How far joining raises the film's levels against the substrate's, from where a common vacuum level puts them."}, "search": ["the learned potential PET-MAD, with D3's dispersion, relaxed 32 placings, and has a work of separation of 1.30 J/m² for this one", "MgV₂O₆ ends, before relaxing and in one cell of its face, in O, V at 0.5 Å, O at 0.9 Å, O at 2.0 Å", "SrTiO₃ ends, before relaxing and in one cell of its face, in O, SrTiO at 1.4 Å, O₂ at 2.8 Å (the cut goes through a plane of O₂, and leaves it partly filled, with O)"], "other_endings": [], "bonding": "shortest distance across 1.76 Å (O–V, the film's atom first); contacts within 1.17 times their covalent radii and 0.7 Å of both atoms' shortest: O–V 6.2 per nm² at 1.76–2.50 Å, Ti–O 3.1 per nm² at 1.96–2.14 Å, Sr–O 6.2 per nm² at 2.50–2.68 Å", "structure": {"cell_A": [[-6.938, 0.0, 0.0], [0.0, -9.242, 0.0], [0.0, 0.0, 51.2]], "symbols": "O V O O Mg O O V O O V O O Mg O O V O O V O O Mg O O V O O V O O Mg O O V O O V O O Mg O O V O O V O O Mg O O V O O V O O Mg O O V O O V O O Mg O O V O O V O O Mg O O V O O V O O Mg O O V O O V O O Mg O O V O O V O O Mg O O V O O Sr Ti O O O Sr Ti O O O Sr Ti O O O Sr Ti O O O Sr Ti O O O Sr Ti O O O Sr Ti O O O Sr Ti O O O Sr Ti O O O Sr Ti O O O Sr Ti O O O Sr Ti O O O Sr Ti O O O Sr Ti O O O Sr Ti O O O Sr Ti O O O Sr Ti O O O Sr Ti O O O Sr Ti O O O Sr Ti O O O Sr Ti O O", "substrate_atoms": 108, "positions_from_the_learned_potential_A": [[-3.47, -3.57, 6.76], [-1.73, -3.34, 7.41], [-1.73, -1.78, 7.89], [-1.73, -4.25, 8.81], [-1.74, -0.68, 9.57], [-3.47, -1.82, 10.28], [-3.47, -4.27, 11.32], [-3.47, -2.65, 11.72], [-1.73, -2.4, 12.27], [-3.47, -0.96, 13.02], [-1.73, -0.69, 13.55], [-3.47, -3.69, 13.95], [-1.73, -1.52, 15.01], [-3.47, -2.66, 15.68], [-1.73, -3.79, 16.35], [-3.47, -1.63, 17.42], [-3.47, -0.0, 17.81], [-3.47, -4.36, 18.35], [-1.73, -2.92, 19.09], [-3.47, -2.76, 19.67], [-3.46, -1.14, 20.06], [-3.46, -3.59, 21.14], [-5.37, -4.72, 21.8], [-1.4, -1.17, 22.7], [-1.76, -3.46, 23.79], [-1.78, -1.83, 24.15], [-3.57, -1.49, 24.2], [-1.73, -8.19, 6.76], [-6.93, -7.96, 7.41], [-6.93, -6.41, 7.89], [-6.93, -8.87, 8.81], [-0.0, -5.3, 9.57], [-1.73, -6.44, 10.28], [-1.73, -8.89, 11.32], [-1.73, -7.27, 11.72], [-6.94, -7.02, 12.27], [-1.73, -5.58, 13.02], [-6.94, -5.32, 13.55], [-1.73, -8.31, 13.95], [-6.94, -6.15, 15.01], [-1.73, -7.28, 15.68], [-6.94, -8.41, 16.35], [-1.73, -6.25, 17.42], [-1.73, -4.62, 17.81], [-1.73, -8.98, 18.35], [-0.0, -7.54, 19.09], [-1.73, -7.25, 19.65], [-1.75, -5.64, 20.13], [-1.62, -8.11, 21.04], [-3.92, -0.24, 21.71], [-0.2, -5.55, 22.56], [-6.89, -8.05, 23.51], [-0.33, -6.53, 23.92], [-2.02, -6.34, 24.49], [-6.94, -3.57, 6.76], [-5.2, -3.34, 7.41], [-5.2, -1.78, 7.89], [-5.2, -4.25, 8.81], [-5.21, -0.68, 9.57], [-6.94, -1.82, 10.28], [-6.94, -4.27, 11.32], [-6.94, -2.65, 11.72], [-5.2, -2.4, 12.27], [-0.0, -0.96, 13.02], [-5.2, -0.69, 13.55], [-0.0, -3.69, 13.95], [-5.2, -1.52, 15.01], [-6.94, -2.66, 15.68], [-5.2, -3.79, 16.35], [-6.94, -1.63, 17.42], [-6.94, -0.0, 17.81], [-6.94, -4.36, 18.35], [-5.2, -2.92, 19.09], [-6.93, -2.62, 19.59], [-6.94, -1.02, 20.02], [-6.92, -3.41, 21.07], [-1.63, -4.34, 21.82], [-5.5, -1.1, 22.6], [-5.4, -3.58, 23.43], [-5.27, -2.08, 23.98], [-6.79, -1.73, 25.01], [-5.2, -8.19, 6.76], [-3.47, -7.96, 7.41], [-3.46, -6.41, 7.89], [-3.47, -8.87, 8.81], [-3.47, -5.3, 9.57], [-5.2, -6.44, 10.28], [-5.2, -8.89, 11.32], [-5.2, -7.27, 11.72], [-3.47, -7.02, 12.27], [-5.2, -5.58, 13.02], [-3.47, -5.32, 13.55], [-5.2, -8.31, 13.95], [-3.47, -6.15, 15.01], [-5.2, -7.28, 15.68], [-3.47, -8.41, 16.35], [-5.2, -6.25, 17.42], [-5.2, -4.62, 17.81], [-5.2, -8.98, 18.35], [-3.47, -7.54, 19.09], [-5.22, -7.29, 19.61], [-5.21, -5.67, 20.04], [-5.29, -8.15, 21.05], [-0.06, -9.19, 21.81], [-4.43, -6.01, 23.05], [-3.16, -8.35, 23.0], [-3.56, -7.09, 23.94], [-4.3, -7.77, 25.39], [-4.45, -2.92, 44.44], [-6.58, -3.82, 43.32], [-3.31, -3.76, 43.42], [-1.74, -2.46, 43.57], [-1.73, -4.72, 42.06], [-4.07, -3.23, 41.86], [-1.94, -2.37, 40.56], [-0.79, -5.42, 40.6], [-6.47, -3.92, 40.6], [-4.19, -3.14, 39.21], [-1.87, -4.68, 39.21], [-6.5, -3.91, 37.82], [-3.03, -3.91, 37.82], [-1.87, -2.37, 37.82], [-1.87, -4.68, 36.44], [-4.19, -3.14, 36.44], [-1.87, -2.37, 35.05], [-0.72, -5.46, 35.05], [-6.5, -3.91, 35.05], [-4.19, -3.14, 33.67], [-1.87, -4.68, 33.67], [-6.5, -3.91, 32.28], [-3.03, -3.91, 32.28], [-1.87, -2.37, 32.28], [-1.89, -4.7, 30.87], [-4.19, -3.11, 30.99], [-1.87, -2.38, 29.54], [-0.75, -5.41, 29.47], [-6.46, -3.94, 29.61], [-4.0, -3.2, 28.4], [-1.72, -4.71, 28.04], [-6.73, -3.87, 26.55], [-3.33, -3.75, 26.81], [-1.92, -2.49, 26.51], [-4.6, -2.95, 25.86], [-6.76, -6.0, 44.44], [-1.95, -6.9, 43.32], [-5.62, -6.84, 43.42], [-4.05, -5.54, 43.57], [-4.04, -7.8, 42.06], [-6.38, -6.32, 41.86], [-4.25, -5.45, 40.56], [-3.1, -8.5, 40.6], [-1.85, -7.0, 40.6], [-6.5, -6.23, 39.21], [-4.19, -7.77, 39.21], [-1.87, -7.0, 37.82], [-5.34, -7.0, 37.82], [-4.19, -5.46, 37.82], [-4.19, -7.77, 36.44], [-6.5, -6.23, 36.44], [-4.19, -5.46, 35.05], [-3.03, -8.54, 35.05], [-1.87, -7.0, 35.05], [-6.5, -6.23, 33.67], [-4.19, -7.77, 33.67], [-1.87, -7.0, 32.28], [-5.34, -7.0, 32.28], [-4.19, -5.46, 32.28], [-4.14, -7.76, 30.91], [-6.46, -6.26, 30.91], [-4.22, -5.45, 29.58], [-3.03, -8.56, 29.56], [-1.8, -7.04, 29.49], [-6.41, -6.21, 28.15], [-4.11, -7.75, 28.12], [-1.9, -7.03, 26.88], [-5.32, -6.93, 26.82], [-4.05, -5.49, 26.78], [-6.49, -6.07, 25.43], [-2.13, -9.09, 44.44], [-4.26, -0.74, 43.32], [-1.0, -0.68, 43.42], [-6.36, -8.62, 43.57], [-6.35, -1.64, 42.06], [-1.76, -0.15, 41.86], [-6.56, -8.53, 40.56], [-5.41, -2.34, 40.6], [-4.16, -0.84, 40.6], [-1.87, -0.06, 39.21], [-6.5, -1.6, 39.21], [-4.19, -0.83, 37.82], [-0.72, -0.83, 37.82], [-6.5, -8.54, 37.82], [-6.5, -1.6, 36.44], [-1.87, -0.06, 36.44], [-6.5, -8.54, 35.05], [-5.34, -2.37, 35.05], [-4.19, -0.83, 35.05], [-1.87, -0.06, 33.67], [-6.5, -1.6, 33.67], [-4.19, -0.83, 32.28], [-0.72, -0.83, 32.28], [-6.5, -8.54, 32.28], [-6.53, -1.58, 30.87], [-1.88, -0.07, 30.92], [-6.5, -8.52, 29.52], [-5.4, -2.36, 29.49], [-4.22, -0.8, 29.53], [-1.84, -0.19, 28.16], [-6.43, -1.77, 28.05], [-4.02, -0.67, 26.68], [-0.7, -0.74, 26.67], [-6.44, -8.56, 26.88], [-1.81, -0.07, 25.48]], "relaxed_positions_A": [[-3.47, -3.57, 6.76], [-1.73, -3.34, 7.41], [-1.73, -1.78, 7.89], [-1.73, -4.25, 8.81], [-1.74, -0.68, 9.57], [-3.47, -1.82, 10.28], [-3.47, -4.27, 11.32], [-3.47, -2.65, 11.72], [-1.73, -2.4, 12.27], [-3.47, -0.96, 13.02], [-1.73, -0.69, 13.55], [-3.47, -3.69, 13.95], [-1.73, -1.52, 15.01], [-3.47, -2.66, 15.68], [-1.73, -3.79, 16.35], [-3.47, -1.63, 17.42], [-3.47, -0.0, 17.81], [-3.47, -4.36, 18.35], [-1.73, -2.92, 19.09], [-3.46, -2.75, 19.66], [-3.47, -1.13, 20.06], [-3.47, -3.57, 21.14], [-5.4, -4.74, 21.8], [-1.44, -1.17, 22.66], [-1.77, -3.45, 23.8], [-1.81, -1.81, 24.13], [-3.6, -1.5, 24.17], [-1.73, -8.19, 6.76], [-6.93, -7.96, 7.41], [-6.93, -6.41, 7.89], [-6.93, -8.87, 8.81], [-0.0, -5.3, 9.57], [-1.73, -6.44, 10.28], [-1.73, -8.89, 11.32], [-1.73, -7.27, 11.72], [-6.94, -7.02, 12.27], [-1.73, -5.58, 13.02], [-6.94, -5.32, 13.55], [-1.73, -8.31, 13.95], [-6.94, -6.15, 15.01], [-1.73, -7.28, 15.68], [-6.94, -8.41, 16.35], [-1.73, -6.25, 17.42], [-1.73, -4.62, 17.81], [-1.73, -8.98, 18.35], [0.0, -7.54, 19.09], [-1.73, -7.24, 19.66], [-1.76, -5.63, 20.13], [-1.6, -8.09, 21.04], [-3.94, -0.32, 21.75], [-0.22, -5.58, 22.53], [-6.88, -8.08, 23.52], [-0.33, -6.55, 23.91], [-2.02, -6.37, 24.47], [-6.94, -3.57, 6.76], [-5.2, -3.34, 7.41], [-5.2, -1.78, 7.89], [-5.2, -4.25, 8.81], [-5.21, -0.68, 9.57], [-6.94, -1.82, 10.28], [-6.94, -4.27, 11.32], [-6.94, -2.65, 11.72], [-5.2, -2.4, 12.27], [0.0, -0.96, 13.02], [-5.2, -0.69, 13.55], [0.0, -3.69, 13.95], [-5.2, -1.52, 15.01], [-6.94, -2.66, 15.68], [-5.2, -3.79, 16.35], [-6.94, -1.63, 17.42], [-6.94, -0.0, 17.81], [-6.94, -4.36, 18.35], [-5.2, -2.92, 19.09], [-6.93, -2.62, 19.6], [-6.94, -1.01, 20.01], [-6.94, -3.42, 21.07], [-1.65, -4.34, 21.85], [-5.53, -1.16, 22.59], [-5.45, -3.63, 23.45], [-5.31, -2.12, 23.99], [-6.81, -1.74, 24.99], [-5.2, -8.19, 6.76], [-3.47, -7.96, 7.41], [-3.46, -6.41, 7.89], [-3.47, -8.87, 8.81], [-3.47, -5.3, 9.57], [-5.2, -6.44, 10.28], [-5.2, -8.89, 11.32], [-5.2, -7.27, 11.72], [-3.47, -7.02, 12.27], [-5.2, -5.58, 13.02], [-3.47, -5.32, 13.55], [-5.2, -8.31, 13.95], [-3.47, -6.15, 15.01], [-5.2, -7.28, 15.68], [-3.47, -8.41, 16.35], [-5.2, -6.25, 17.42], [-5.2, -4.62, 17.81], [-5.2, -8.98, 18.35], [-3.47, -7.54, 19.09], [-5.21, -7.3, 19.63], [-5.21, -5.68, 20.05], [-5.28, -8.17, 21.05], [-0.06, -9.21, 21.81], [-4.44, -6.01, 23.04], [-3.18, -8.35, 22.99], [-3.58, -7.11, 23.93], [-4.31, -7.78, 25.38], [-4.47, -2.92, 44.44], [-6.6, -3.82, 43.32], [-3.33, -3.76, 43.42], [-1.76, -2.46, 43.57], [-1.75, -4.72, 42.07], [-4.09, -3.23, 41.87], [-1.96, -2.37, 40.56], [-0.81, -5.42, 40.6], [-6.5, -3.92, 40.6], [-4.21, -3.14, 39.21], [-1.9, -4.68, 39.21], [-6.52, -3.91, 37.82], [-3.05, -3.91, 37.82], [-1.9, -2.37, 37.82], [-1.9, -4.68, 36.44], [-4.21, -3.14, 36.44], [-1.9, -2.37, 35.06], [-0.74, -5.45, 35.06], [-6.52, -3.91, 35.06], [-4.21, -3.14, 33.67], [-1.9, -4.68, 33.67], [-6.52, -3.91, 32.29], [-3.05, -3.91, 32.29], [-1.9, -2.37, 32.29], [-1.91, -4.7, 30.86], [-4.22, -3.1, 30.98], [-1.89, -2.38, 29.53], [-0.77, -5.42, 29.48], [-6.48, -3.94, 29.6], [-4.02, -3.21, 28.38], [-1.75, -4.73, 28.03], [-6.73, -3.88, 26.57], [-3.34, -3.75, 26.8], [-1.93, -2.51, 26.53], [-4.62, -2.95, 25.84], [-6.78, -6.0, 44.44], [-1.97, -6.9, 43.32], [-5.64, -6.84, 43.42], [-4.07, -5.54, 43.57], [-4.06, -7.8, 42.07], [-6.41, -6.31, 41.87], [-4.27, -5.45, 40.56], [-3.12, -8.5, 40.6], [-1.87, -7.0, 40.6], [-6.52, -6.22, 39.21], [-4.21, -7.76, 39.21], [-1.9, -6.99, 37.82], [-5.37, -6.99, 37.82], [-4.21, -5.45, 37.82], [-4.21, -7.76, 36.44], [-6.52, -6.22, 36.44], [-4.21, -5.45, 35.06], [-3.05, -8.53, 35.06], [-1.9, -6.99, 35.06], [-6.52, -6.22, 33.67], [-4.21, -7.76, 33.67], [-1.9, -6.99, 32.29], [-5.37, -6.99, 32.29], [-4.21, -5.45, 32.29], [-4.16, -7.76, 30.9], [-6.49, -6.25, 30.9], [-4.24, -5.45, 29.58], [-3.06, -8.55, 29.56], [-1.83, -7.04, 29.49], [-6.43, -6.21, 28.14], [-4.13, -7.75, 28.12], [-1.91, -7.03, 26.88], [-5.33, -6.94, 26.82], [-4.07, -5.49, 26.76], [-6.51, -6.08, 25.42], [-2.16, -9.08, 44.44], [-4.29, -0.74, 43.32], [-1.02, -0.68, 43.42], [-6.39, -8.62, 43.57], [-6.37, -1.64, 42.07], [-1.78, -0.15, 41.87], [-6.59, -8.53, 40.56], [-5.44, -2.33, 40.6], [-4.18, -0.84, 40.6], [-1.9, -0.06, 39.21], [-6.52, -1.6, 39.21], [-4.21, -0.83, 37.82], [-0.74, -0.83, 37.82], [-6.52, -8.53, 37.82], [-6.52, -1.6, 36.44], [-1.9, -0.06, 36.44], [-6.52, -8.53, 35.06], [-5.37, -2.37, 35.06], [-4.21, -0.83, 35.06], [-1.9, -0.06, 33.67], [-6.52, -1.6, 33.67], [-4.21, -0.83, 32.29], [-0.74, -0.83, 32.29], [-6.52, -8.53, 32.29], [-6.55, -1.58, 30.86], [-1.91, -0.07, 30.91], [-6.52, -8.52, 29.53], [-5.42, -2.36, 29.5], [-4.23, -0.81, 29.51], [-1.86, -0.18, 28.15], [-6.44, -1.76, 28.03], [-4.06, -0.68, 26.69], [-0.72, -0.74, 26.69], [-6.46, -8.56, 26.86], [-1.83, -0.13, 25.45]], "largest_force_eV_per_A": 0.065}, "notes_on_the_results": {"warnings": ["SrTiO₃'s bare levels, and so the dipole, are those of its partly filled plane, and may be far from a real surface's. So may the line-up, where the crystals hardly bond.", "The joined cell has rearranged, moving an atom of O in MgV₂O₆ by 2.0 Å, and another search could end elsewhere.", "The crystals have begun to react or mix, and the values include that. These atoms have lost at least half of their shortest bonds to their own crystal, and are bonded to the other: 1 O of MgV₂O₆ (from V to Ti)."]}, "run_times": ["structure search with the learned potential PET-MAD and D3 (213 atoms): 778 s on 16 vCPUs (AMD EPYC).", "r²SCAN+rVV10 potentials and edges of a bulk crystal in our DFT code, 2 runs (5 to 9 atoms): 4 to 6 s each on 16 vCPUs (AMD EPYC).", "HSE06 band edges of a bulk crystal in our DFT code, 2 runs (5 to 9 atoms): 5 to 11 s each on 16 vCPUs (Intel Xeon).", "r²SCAN+rVV10 relaxation of a slab in our DFT code, 3 runs (105 to 213 atoms): 50 to 492 s each on 16 vCPUs (AMD EPYC, Intel Xeon).", "r²SCAN+rVV10 single point of a slab in our DFT code, 3 runs (105 to 213 atoms): 32 to 214 s each on 16 vCPUs (AMD EPYC)."]}